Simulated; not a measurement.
{"material": "P4mm PbTiO₃(100) on Fm-3m ThO₂(111)", "family": "junctions of semiconductors and insulators", "design": {"substrate": "ThO2", "film": "PbTiO3", "fit": 1}, "method": "One abrupt interface between two stoichiometric slabs in vacuum, at 0 K, with the film strained to the substrate. Indices are on the axes of each space group's standard setting. Each crystal was relaxed beforehand in r²SCAN+rVV10 in VASP. The learned potential PET-MAD ranked its faces and endings, and with D3 chose the arrangement, and but for magnetic metals and some other magnets set the film's thinning and inner displacements and each slab's far face, which DFT holds as they are. r²SCAN+rVV10 in our DFT code (PAW, 480 eV, dipole correction) relaxed up to 6 Å on each side of the interface, and the same atoms of each slab alone, for up to three pairs of endings. The values are those of the pair with the highest work of separation less the cost of its two cuts, which is the potential's less what the bare slabs gain in DFT. Band edges are those of the unstrained bulk crystals in HSE06, plus any spin–orbit shift from r²SCAN in VASP, lined up by the atoms' potentials in each slab's middle, and followed to the interface along any field there.", "check_against_measurements": {"summary": "The valence offsets were compared with published measurements on 103 pairs, whatever face was measured, and the conduction offsets on 40, many of them derived from measured gaps. They were 0.91 and 0.93 eV off (root mean square). Half of the valence offsets were within 0.38 eV, but 19 missed by over 1 eV, and the worst by 3.9 eV. Sorted afterwards, those with a face that is said to be made neutral by a partly filled plane, or with a warning of a field, did no better than predicting no change, and those with a gap of over 6 eV were about 1.2 eV off. The work and the dipole are unchecked. About a fifth of the library was added after this comparison: most of its magnets, ordered alloys and semimetals, every crystal of over 24 atoms, and those with Pr, Nd or a noble gas.", "properties": {"valence offset": {"bar": "missed, with a mean error in a change of 0.92 eV, against a bar of 0.35 and 1.76 for predicting no change", "least_change_taken_as_resolved": "0.95 eV"}, "conduction offset": {"bar": "missed, with a mean error in a change of 0.70 eV, against a bar of 0.35 and 1.42 for predicting no change", "least_change_taken_as_resolved": "0.95 eV"}}}, "known_limit": "Our DFT code often warns that a k-mesh, which is shifted off Γ, lacks the crystal's symmetry. For 107 bulk crystals with that warning, the HSE06 gaps were within 0.1 eV of VASP's. Its effect on the slabs is untested.", "warnings": ["Nothing tests how far the two crystals would react in time, or whether this interface could be grown. Other faces, endings or oxygen contents can give very different values."], "caution": "Some of these results are doubtful; see the notes after them.", "substrate": {"formula": "ThO2", "space_group": "Fm-3m", "lattice_lengths_A": [5.59, 5.59, 5.59], "face": "(111)", "cells_in_the_ending": 1, "outer_planes_before_relaxing": "O, Th at 0.8 Å, O at 1.6 Å", "on_the_relaxed_bare_face": "each element's outermost atom lies at a depth of 0.0 Å for O and 0.8 Å for Th", "hse06_gap_eV": 6.03, "r2scan_rvv10_gap_without_spin_orbit_coupling_eV": 4.88, "spin_orbit_coupling_included": true, "bare_ionisation_energy_eV": 6.94, "bare_electron_affinity_eV": 0.91}, "film": {"formula": "PbTiO3", "space_group": "P4mm", "lattice_lengths_A": [3.895, 3.895, 4.133], "face": "(100)", "cells_in_the_ending": 1, "outer_planes_before_relaxing": "TiO₂, PbO at 1.9 Å", "on_the_relaxed_bare_face": "each element's outermost atom lies at a depth of 0.0 Å for O, 0.2 Å for Ti and 1.6 Å for Pb", "note": "The lattice lengths are the unstrained crystal's, and the bare levels the strained film's.", "hse06_gap_eV": 2.86, "r2scan_rvv10_gap_without_spin_orbit_coupling_eV": 2.0, "spin_orbit_coupling_included": true, "bare_ionisation_energy_eV": 6.13, "bare_electron_affinity_eV": 3.27}, "fit": "5 cells of PbTiO₃(100) on 6 of ThO₂(111), with [010] along [10-1], in 81.2 Å² and 233 atoms; the film is strained by +1.5% and −0.6% in the plane and +0.0% along its normal", "values": {"valence_offset_eV": 1.2, "conduction_offset_eV": -1.97, "work_of_separation_J_per_m2": 1.23, "shortest_distance_across_A": 1.82, "interface_dipole_eV": 0.39, "alignment": "straddling (type I), with the lower conduction edge in PbTiO₃ and the higher valence edge in PbTiO₃"}, "standard_errors": {}, "definitions": {"valence_offset_eV": "The film's valence edge less the substrate's.", "conduction_offset_eV": "The film's conduction edge less the substrate's.", "work_of_separation_J_per_m2": "The energy to part the interface into two relaxed slabs, with the film still strained.", "shortest_distance_across_A": "The shortest distance between an atom of the substrate and one of the film.", "interface_dipole_eV": "How far joining raises the film's levels against the substrate's, from where a common vacuum level puts them."}, "search": ["the learned potential PET-MAD, with D3's dispersion, relaxed 32 placings of 2 pairs of endings, and has a work of separation of 1.20 J/m² for this one", "ThO₂ ends, before relaxing and in one cell of its face, in O, Th at 0.8 Å, O at 1.6 Å", "PbTiO₃ ends, before relaxing and in one cell of its face, in TiO₂, PbO at 1.9 Å"], "other_endings": ["in the same DFT with PbTiO₃ ending in PbO, TiO₂ at 1.9 Å, which ranks 0.76 J/m² behind: valence offset +1.79 eV, conduction offset −1.38 eV, dipole −0.02 eV and work of separation 0.49 J/m², with a bare ionisation energy of 5.13 eV for PbTiO₃ and Pb–O nearest across (its joined cell's furthest atom, of Pb, moved 0.39 Å)"], "bonding": "shortest distance across 1.82 Å (Ti–O, the film's atom first); contacts within 1.17 times their covalent radii and 0.7 Å of both atoms' shortest: Ti–O 3.7 per nm² at 1.82–1.96 Å, O–Th 6.2 per nm² at 2.25–3.12 Å", "structure": {"cell_A": [[3.952, 0.0, 0.0], [0.0, 20.537, 0.0], [0.0, 0.0, 50.4]], "symbols": "O Th O O Th O O Th O O Th O O Th O O Th O O Th O O Th O O Th O O Th O O Th O O Th O O Th O O Th O O Th O O Th O O Th O O Th O O Th O O Th O O Th O O Th O O Th O O Th O O Th O O Th O O Th O O Th O O Th O O Th O O Th O O Th O O Th O O Th O O Th O O Th O Pb O Ti O O Pb O Ti O O Pb O Ti O O Pb O Ti O O Pb O Ti O O Pb O Ti O O Pb O Ti O O Pb O Ti O O Pb O Ti O O Pb O Ti O O Pb O Ti O O Pb O Ti O O Pb O Ti O O Pb O Ti O O Pb O Ti O O Pb O Ti O O Pb O Ti O O Pb O Ti O O Pb O Ti O O Pb O Ti O O Pb O Ti O O Pb O Ti O O Pb O Ti O O Pb O Ti O O Pb O Ti O O", "substrate_atoms": 108, "positions_from_the_learned_potential_A": [[3.95, 0.0, 6.59], [1.97, 1.14, 7.33], [3.95, 2.28, 8.17], [1.98, 1.14, 9.68], [3.95, 2.28, 10.5], [0.0, -0.0, 11.31], [0.0, 2.28, 12.93], [0.0, -0.0, 13.73], [1.98, 1.14, 14.54], [0.0, -0.0, 16.15], [1.98, 1.14, 16.96], [0.0, 2.28, 17.77], [1.98, 1.13, 19.38], [0.0, 2.27, 20.19], [0.0, 20.51, 21.01], [0.01, 2.19, 22.54], [0.01, 0.03, 23.39], [2.0, 1.39, 24.4], [1.97, 3.42, 6.59], [3.95, 4.56, 7.33], [1.98, 5.71, 8.17], [0.0, 4.56, 9.68], [1.97, 5.7, 10.5], [1.98, 3.42, 11.31], [1.98, 5.7, 12.93], [1.98, 3.42, 13.73], [0.0, 4.56, 14.54], [1.98, 3.42, 16.15], [3.95, 4.56, 16.96], [1.98, 5.7, 17.77], [0.01, 4.53, 19.35], [1.98, 5.71, 20.16], [1.98, 3.42, 20.99], [1.99, 5.79, 22.45], [1.99, 3.5, 23.35], [0.01, 4.54, 23.83], [3.95, 6.85, 6.59], [1.97, 7.99, 7.33], [3.95, 9.13, 8.17], [1.98, 7.99, 9.68], [3.95, 9.13, 10.5], [0.0, 6.85, 11.31], [0.0, 9.13, 12.93], [0.0, 6.85, 13.73], [1.98, 7.99, 14.54], [0.0, 6.85, 16.15], [1.98, 7.99, 16.96], [0.0, 9.13, 17.77], [1.98, 8.0, 19.36], [3.95, 9.09, 20.2], [0.01, 6.82, 20.93], [3.95, 8.95, 22.63], [0.02, 6.72, 23.43], [2.0, 6.77, 24.81], [1.97, 10.27, 6.59], [3.95, 11.41, 7.33], [1.98, 12.55, 8.17], [0.0, 11.41, 9.68], [1.97, 12.55, 10.5], [1.98, 10.27, 11.31], [1.98, 12.55, 12.93], [1.98, 10.27, 13.73], [0.0, 11.41, 14.54], [1.98, 10.27, 16.15], [3.95, 11.41, 16.96], [1.98, 12.55, 17.77], [0.0, 11.41, 19.37], [1.98, 12.59, 20.18], [1.97, 10.27, 20.94], [1.98, 12.67, 22.52], [1.96, 10.4, 23.27], [3.94, 11.43, 23.8], [3.95, 13.69, 6.59], [1.97, 14.83, 7.33], [3.95, 15.98, 8.17], [1.98, 14.83, 9.68], [3.95, 15.97, 10.5], [0.0, 13.69, 11.31], [0.0, 15.97, 12.93], [0.0, 13.69, 13.73], [1.98, 14.83, 14.54], [0.0, 13.69, 16.15], [1.98, 14.83, 16.96], [0.0, 15.97, 17.77], [1.98, 14.88, 19.39], [0.0, 15.98, 20.24], [0.0, 13.7, 20.99], [0.0, 15.91, 22.62], [0.01, 13.66, 23.46], [1.98, 14.81, 24.23], [1.97, 17.12, 6.59], [3.95, 18.25, 7.33], [1.98, 19.4, 8.17], [0.0, 18.26, 9.68], [1.97, 19.4, 10.5], [1.98, 17.11, 11.31], [1.98, 19.4, 12.93], [1.98, 17.11, 13.73], [0.0, 18.26, 14.54], [1.98, 17.11, 16.15], [0.0, 18.26, 16.96], [1.98, 19.4, 17.77], [3.95, 18.24, 19.39], [1.98, 19.4, 20.22], [1.98, 17.16, 21.08], [1.98, 19.63, 22.62], [1.97, 17.11, 23.47], [3.94, 18.31, 23.89], [0.07, 7.83, 43.79], [2.03, 10.58, 43.81], [2.04, 10.21, 41.97], [2.03, 8.44, 41.95], [0.05, 10.56, 41.94], [0.06, 7.99, 39.95], [2.03, 10.56, 39.97], [2.03, 10.22, 38.05], [2.03, 8.46, 38.05], [0.06, 10.54, 38.05], [0.05, 7.99, 36.1], [2.03, 10.55, 36.1], [2.03, 10.22, 34.15], [2.03, 8.46, 34.15], [0.06, 10.54, 34.15], [0.05, 7.99, 32.21], [2.03, 10.55, 32.21], [2.04, 10.18, 30.27], [2.03, 8.43, 30.19], [0.06, 10.55, 30.31], [0.05, 7.8, 28.12], [2.02, 10.69, 28.43], [2.19, 10.88, 26.53], [2.04, 9.56, 25.36], [0.06, 10.91, 26.7], [0.07, 11.94, 43.79], [2.03, 14.69, 43.81], [2.04, 14.32, 41.97], [2.03, 12.54, 41.95], [0.05, 14.66, 41.94], [0.06, 12.1, 39.95], [2.03, 14.67, 39.97], [2.03, 14.32, 38.05], [2.03, 12.57, 38.05], [0.06, 14.65, 38.05], [0.05, 12.09, 36.1], [2.03, 14.66, 36.1], [2.03, 14.32, 34.15], [2.03, 12.57, 34.15], [0.06, 14.65, 34.15], [0.05, 12.09, 32.21], [2.03, 14.66, 32.21], [2.05, 14.45, 30.28], [2.04, 12.68, 30.29], [0.06, 14.7, 30.21], [0.12, 12.3, 28.57], [2.02, 14.75, 28.15], [2.1, 14.53, 26.17], [2.02, 12.71, 25.96], [0.01, 14.68, 26.11], [0.07, 16.05, 43.79], [2.03, 18.79, 43.81], [2.04, 18.43, 41.97], [2.03, 16.65, 41.95], [0.05, 18.77, 41.94], [0.06, 16.21, 39.95], [2.03, 18.77, 39.97], [2.03, 18.43, 38.05], [2.03, 16.68, 38.05], [0.06, 18.75, 38.05], [0.05, 16.2, 36.1], [2.03, 18.77, 36.1], [2.03, 18.43, 34.15], [2.03, 16.68, 34.15], [0.06, 18.75, 34.15], [0.05, 16.2, 32.21], [2.03, 18.77, 32.21], [2.07, 18.37, 30.35], [2.04, 16.6, 30.35], [0.05, 18.69, 30.34], [0.11, 16.22, 28.19], [2.0, 18.49, 28.44], [2.15, 18.53, 26.66], [2.0, 16.85, 25.96], [0.03, 18.72, 26.63], [0.07, 20.15, 43.79], [2.03, 2.36, 43.81], [2.04, 2.0, 41.97], [2.03, 0.22, 41.95], [0.05, 2.34, 41.94], [0.06, 20.31, 39.95], [2.03, 2.34, 39.97], [2.03, 2.0, 38.05], [2.03, 0.25, 38.05], [0.06, 2.32, 38.05], [0.05, 20.31, 36.1], [2.03, 2.34, 36.1], [2.03, 2.0, 34.15], [2.03, 0.25, 34.15], [0.06, 2.32, 34.15], [0.05, 20.31, 32.21], [2.03, 2.34, 32.21], [2.04, 1.99, 30.27], [2.02, 0.22, 30.27], [0.05, 2.3, 30.26], [0.14, 20.41, 28.34], [2.0, 2.26, 28.31], [2.12, 1.77, 26.29], [2.0, 20.52, 26.62], [0.01, 1.95, 26.41], [0.07, 3.72, 43.79], [2.03, 6.47, 43.81], [2.04, 6.1, 41.97], [2.03, 4.33, 41.95], [0.05, 6.45, 41.94], [0.06, 3.88, 39.95], [2.03, 6.45, 39.97], [2.03, 6.11, 38.05], [2.03, 4.36, 38.05], [0.06, 6.43, 38.05], [0.05, 3.88, 36.1], [2.03, 6.45, 36.1], [2.03, 6.11, 34.15], [2.03, 4.36, 34.15], [0.06, 6.43, 34.15], [0.05, 3.88, 32.21], [2.03, 6.45, 32.21], [2.03, 6.11, 30.24], [2.02, 4.36, 30.23], [0.05, 6.44, 30.16], [0.07, 3.68, 28.19], [2.02, 6.41, 28.2], [2.02, 5.74, 26.31], [2.0, 3.95, 25.97], [0.03, 6.04, 26.44]], "relaxed_positions_A": [[3.95, 0.0, 6.59], [1.97, 1.14, 7.33], [3.95, 2.28, 8.17], [1.98, 1.14, 9.68], [3.95, 2.28, 10.5], [0.0, 0.0, 11.31], [0.0, 2.28, 12.93], [0.0, 0.0, 13.73], [1.98, 1.14, 14.54], [0.0, 0.0, 16.15], [1.98, 1.14, 16.96], [0.0, 2.28, 17.77], [1.98, 1.13, 19.39], [0.0, 2.28, 20.19], [-0.0, 20.5, 21.03], [0.01, 2.18, 22.57], [0.0, 0.02, 23.42], [2.0, 1.4, 24.42], [1.97, 3.42, 6.59], [3.95, 4.56, 7.33], [1.98, 5.71, 8.17], [0.0, 4.56, 9.68], [1.97, 5.7, 10.5], [1.98, 3.42, 11.31], [1.98, 5.7, 12.93], [1.98, 3.42, 13.73], [0.0, 4.56, 14.54], [1.98, 3.42, 16.15], [3.95, 4.56, 16.96], [1.98, 5.7, 17.77], [0.0, 4.53, 19.36], [1.98, 5.71, 20.15], [1.98, 3.42, 21.0], [1.98, 5.79, 22.47], [1.98, 3.51, 23.36], [0.0, 4.54, 23.85], [3.95, 6.85, 6.59], [1.97, 7.99, 7.33], [3.95, 9.13, 8.17], [1.98, 7.99, 9.68], [3.95, 9.13, 10.5], [0.0, 6.85, 11.31], [0.0, 9.13, 12.93], [0.0, 6.85, 13.73], [1.98, 7.99, 14.54], [0.0, 6.85, 16.15], [1.98, 7.99, 16.96], [0.0, 9.13, 17.77], [1.98, 8.0, 19.36], [3.95, 9.1, 20.18], [0.0, 6.84, 20.94], [3.95, 8.96, 22.67], [0.01, 6.73, 23.44], [1.99, 6.75, 24.82], [1.97, 10.27, 6.59], [3.95, 11.41, 7.33], [1.98, 12.55, 8.17], [0.0, 11.41, 9.68], [1.97, 12.55, 10.5], [1.98, 10.27, 11.31], [1.98, 12.55, 12.93], [1.98, 10.27, 13.73], [0.0, 11.41, 14.54], [1.98, 10.27, 16.15], [3.95, 11.41, 16.96], [1.98, 12.55, 17.77], [-0.0, 11.41, 19.37], [1.98, 12.58, 20.16], [1.97, 10.26, 20.97], [1.97, 12.65, 22.53], [1.96, 10.39, 23.31], [3.94, 11.44, 23.86], [3.95, 13.69, 6.59], [1.97, 14.83, 7.33], [3.95, 15.98, 8.17], [1.98, 14.83, 9.68], [3.95, 15.97, 10.5], [0.0, 13.69, 11.31], [0.0, 15.97, 12.93], [0.0, 13.69, 13.73], [1.98, 14.83, 14.54], [0.0, 13.69, 16.15], [1.98, 14.83, 16.96], [0.0, 15.97, 17.77], [1.98, 14.87, 19.4], [-0.0, 15.98, 20.22], [-0.0, 13.71, 20.98], [-0.0, 15.92, 22.64], [0.01, 13.66, 23.42], [1.98, 14.79, 24.26], [1.97, 17.12, 6.59], [3.95, 18.25, 7.33], [1.98, 19.4, 8.17], [0.0, 18.26, 9.68], [1.97, 19.4, 10.5], [1.98, 17.11, 11.31], [1.98, 19.4, 12.93], [1.98, 17.11, 13.73], [0.0, 18.26, 14.54], [1.98, 17.11, 16.15], [0.0, 18.26, 16.96], [1.98, 19.4, 17.77], [3.95, 18.25, 19.39], [1.98, 19.4, 20.21], [1.97, 17.16, 21.08], [1.97, 19.6, 22.68], [1.96, 17.11, 23.48], [3.93, 18.3, 23.97], [0.07, 7.83, 43.83], [2.03, 10.58, 43.84], [2.04, 10.21, 42.0], [2.03, 8.44, 41.98], [0.05, 10.55, 41.98], [0.06, 7.99, 39.98], [2.03, 10.56, 40.01], [2.03, 10.21, 38.08], [2.03, 8.46, 38.08], [0.06, 10.54, 38.08], [0.05, 7.98, 36.13], [2.03, 10.55, 36.13], [2.03, 10.21, 34.19], [2.03, 8.46, 34.19], [0.06, 10.54, 34.19], [0.05, 7.98, 32.24], [2.03, 10.55, 32.24], [2.04, 10.17, 30.31], [2.03, 8.41, 30.23], [0.06, 10.54, 30.35], [0.05, 7.82, 28.18], [2.02, 10.66, 28.48], [2.19, 10.85, 26.58], [2.03, 9.54, 25.4], [0.06, 10.86, 26.76], [0.07, 11.94, 43.83], [2.03, 14.68, 43.84], [2.04, 14.32, 42.0], [2.03, 12.54, 41.98], [0.05, 14.66, 41.98], [0.06, 12.1, 39.98], [2.03, 14.66, 40.01], [2.03, 14.32, 38.08], [2.03, 12.57, 38.08], [0.06, 14.64, 38.08], [0.05, 12.09, 36.13], [2.03, 14.66, 36.13], [2.03, 14.32, 34.19], [2.03, 12.57, 34.19], [0.06, 14.64, 34.19], [0.05, 12.09, 32.24], [2.03, 14.66, 32.24], [2.06, 14.44, 30.29], [2.04, 12.66, 30.32], [0.06, 14.69, 30.25], [0.12, 12.29, 28.59], [2.02, 14.74, 28.2], [2.1, 14.5, 26.2], [2.02, 12.68, 26.02], [0.01, 14.66, 26.19], [0.07, 16.04, 43.83], [2.03, 18.79, 43.84], [2.04, 18.43, 42.0], [2.03, 16.65, 41.98], [0.05, 18.77, 41.98], [0.06, 16.2, 39.98], [2.03, 18.77, 40.01], [2.03, 18.43, 38.08], [2.03, 16.68, 38.08], [0.06, 18.75, 38.08], [0.05, 16.2, 36.13], [2.03, 18.77, 36.13], [2.03, 18.43, 34.19], [2.03, 16.68, 34.19], [0.06, 18.75, 34.19], [0.05, 16.2, 32.24], [2.03, 18.77, 32.24], [2.07, 18.37, 30.38], [2.04, 16.6, 30.39], [0.05, 18.69, 30.38], [0.11, 16.22, 28.19], [2.0, 18.5, 28.48], [2.16, 18.53, 26.68], [2.0, 16.85, 25.97], [0.04, 18.71, 26.69], [0.07, 20.15, 43.83], [2.03, 2.36, 43.84], [2.04, 2.0, 42.0], [2.03, 0.22, 41.98], [0.05, 2.34, 41.98], [0.06, 20.31, 39.98], [2.03, 2.34, 40.01], [2.03, 2.0, 38.08], [2.03, 0.25, 38.08], [0.06, 2.32, 38.08], [0.05, 20.31, 36.13], [2.03, 2.34, 36.13], [2.03, 2.0, 34.19], [2.03, 0.25, 34.19], [0.06, 2.32, 34.19], [0.05, 20.31, 32.24], [2.03, 2.34, 32.24], [2.04, 1.99, 30.29], [2.03, 0.22, 30.29], [0.05, 2.3, 30.29], [0.13, 20.4, 28.37], [2.0, 2.24, 28.33], [2.11, 1.76, 26.31], [2.0, 20.5, 26.6], [0.01, 1.93, 26.44], [0.07, 3.72, 43.83], [2.03, 6.47, 43.84], [2.04, 6.1, 42.0], [2.03, 4.33, 41.98], [0.05, 6.45, 41.98], [0.06, 3.88, 39.98], [2.03, 6.45, 40.01], [2.03, 6.11, 38.08], [2.03, 4.35, 38.08], [0.06, 6.43, 38.08], [0.05, 3.88, 36.13], [2.03, 6.45, 36.13], [2.03, 6.11, 34.19], [2.03, 4.35, 34.19], [0.06, 6.43, 34.19], [0.05, 3.88, 32.24], [2.03, 6.45, 32.24], [2.03, 6.11, 30.25], [2.02, 4.35, 30.26], [0.05, 6.43, 30.21], [0.07, 3.69, 28.19], [2.01, 6.4, 28.24], [2.03, 5.74, 26.34], [2.0, 3.95, 26.01], [0.02, 6.05, 26.49]], "largest_force_eV_per_A": 0.069}, "notes_on_the_results": {"warnings": ["The joined cell has rearranged, moving an atom of O in ThO₂ by 1.4 Å and an atom of O in PbTiO₃ by 1.5 Å, and another search could end elsewhere."]}, "run_times": ["structure search with the learned potential PET-MAD and D3 (233 atoms): 643 s on 16 vCPUs (AMD EPYC).", "r²SCAN+rVV10 potentials and edges of a bulk crystal in our DFT code, 2 runs (3 to 5 atoms): 4 s each on 16 vCPUs (AMD EPYC).", "HSE06 band edges of a bulk crystal in our DFT code, 2 runs (3 to 5 atoms): 6 to 10 s each on 16 vCPUs (AMD EPYC).", "r²SCAN+rVV10 relaxation of a slab in our DFT code, 5 runs (108 to 233 atoms): 147 to 1,805 s each on 16 vCPUs (AMD EPYC, Intel Xeon).", "r²SCAN+rVV10 single point of a slab in our DFT code, 2 runs (233 atoms): 194 to 266 s each on 60 vCPUs (AMD EPYC).", "r²SCAN+rVV10 single point of a slab in our DFT code, 3 runs (108 to 125 atoms): 53 to 102 s each on 16 vCPUs (AMD EPYC)."]}